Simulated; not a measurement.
{"material": "P-62m Pd₂Si(10-10) on P-1 HfZrO₄(101) [baddeleyite (-101)]", "family": "metals on semiconductors and insulators", "design": {"substrate": "HfZrO4", "film": "Pd2Si", "fit": 1}, "method": "One abrupt interface between two stoichiometric slabs in vacuum, at 0 K, with the film strained to the substrate. Indices are on the axes of each space group's standard setting. Each crystal was relaxed beforehand in r²SCAN+rVV10 in VASP. The learned potential PET-MAD ranked its faces and endings, and with D3 chose the arrangement, and but for magnetic metals and some other magnets set the film's thinning and inner displacements and each slab's far face, which DFT holds as they are. r²SCAN+rVV10 in our DFT code (PAW, 480 eV, dipole correction) relaxed up to 6 Å on each side of the interface, and the same atoms of each slab alone, for up to three pairs of endings. The values are those of the pair whose joined cell has the lowest energy in that DFT, once their unlike far faces are allowed for. The joined cells have the same atoms, and what one far face costs more than another is taken from single points of the same method, on slabs as wide as one repeat of the ending, which have those far faces, as the potential relaxed them, under the same top. A pair whose interface has other shares of the elements can't be compared in that way. It is placed by its work of separation less the cost of its two cuts, which is the potential's with the bare slabs' gain in DFT taken off, against a pair that differs from it in nothing else, and where two do, against the one that puts it further forward. Band edges are those of the unstrained bulk crystals in HSE06, plus any spin–orbit shift, lined up by the atoms' potentials in each slab's middle, and followed to the interface along any field there. The spin–orbit shifts of HfZrO₄ are from r²SCAN in VASP. For HfZrO₄, VASP's first run ended with a residual of over 0.02 in its density, so the shifts are a second's, which left the kinetic energy's density unmixed.", "check_against_measurements": {"summary": "The barriers were compared with published measurements on 249 pairs, whatever face was measured and with a pair's two barriers related by its measured gap, and were 0.45 eV off for electrons and 0.53 for holes (root mean square), with the largest misses on wide gaps. Their differences between two substrates under one metal beat predicting none, though for electrons only narrowly without the gaps of over 5 eV, but those between two metals on one substrate didn't: they were 0.44 eV off against 0.38, though 70% of those measured at 0.2 eV or more had the right sign. The works were compared with those of 62 pairs, mostly from liquid drops on ceramics or glass and then raised by 28% (the median by which the solid metals' calculated surface energies exceed their liquids' measured surface tensions), and were 0.76 J/m² too high on average, most of all on nitrides, SiC and diamond, and their differences were worse than predicting none (1.04 against 0.54 J/m²). The dipole is unchecked. Where two metals' barriers were calculated to differ by 0.65 eV or more, the measured difference was typically a third of that, so a ranking of metals is the calculation's, and may not hold in real contacts. The 25 electron barriers that were calculated at 0.6 eV or less, with 1.5 eV or more for holes, were 0.5 eV too low on average. About a fifth of the library was added after this comparison: most of its magnets, ordered alloys and semimetals, every crystal of over 24 atoms, and those with Pr, Nd or a noble gas. Eleven electron barriers with those metals, seven of them Cr's, were then 0.77 eV off, or 0.43 without Cr on BN, which was 2.2 eV too low. Three more were stopped unfinished.", "properties": {"electron barrier": {"bar": "missed, with an error in a change of substrate of 0.63 eV, against a bar of 0.40 and 1.31 for predicting no change", "least_change_taken_as_resolved": "0.65 eV"}, "hole barrier": {"bar": "missed, with an error in a change of substrate of 0.80 eV, against a bar of 0.40 and 1.71 for predicting no change", "least_change_taken_as_resolved": "0.8 eV"}}, "failed": {"a barrier's change between two metals on one substrate": "an error of 0.44 eV, against a bar of 0.40 and 0.38 for predicting no change", "work of separation": "an error in a change of 1.04 J/m², against a bar of 0.45 and 0.54 for predicting no change"}}, "known_limit": "Against measurements of liquid metals on crystals with a gap, this method's works of separation did worse than predicting no change. They are those of ideal, clean faces, and can be many times the measured ones, above all on diamond, SiC and nitrides.", "warnings": ["Under this face, HfZrO₄'s ordered cell has planes with unlike shares of Hf and Zr, where a random alloy's are alike. So its bare levels and the values belong to this ordering and ending, and needn't be the alloy's.", "HfZrO₄ is a small ordered cell, which stands for a crystal whose mixed atoms are usually disordered. Its gap and band edges may differ from a random one's by a few tenths of an eV.", "Nothing tests how far the two crystals would react in time, or whether this interface could be grown. Other faces, endings or oxygen contents can give very different values."], "caution": "Some of these results are doubtful; see the notes after them.", "substrate": {"formula": "HfZrO4", "space_group": "P-1", "lattice_lengths_A": [5.118, 5.194, 5.295], "face": "(101)", "cells_in_the_ending": 1, "outer_planes_before_relaxing": "O, HfO at 0.7 Å, HfO at 1.1 Å, O₂ at 1.9 Å (the cut goes through a plane of O₂, and leaves it partly filled, with O)", "on_the_relaxed_bare_face": "each element's outermost atom lies at a depth of 0.0 Å for O, 1.0 Å for Hf and 2.6 Å for Zr", "hse06_gap_eV": 5.37, "r2scan_rvv10_gap_without_spin_orbit_coupling_eV": 4.29, "spin_orbit_coupling_included": true, "bare_ionisation_energy_eV": 7.59, "bare_electron_affinity_eV": 2.22}, "film": {"formula": "Pd2Si", "space_group": "P-62m", "lattice_lengths_A": [6.466, 6.466, 3.492], "face": "(10-10)", "cells_in_the_ending": 1, "outer_planes_before_relaxing": "Pd, Si at 0.3 Å, Pd at 0.7 Å, Pd₂Si at 2.2 Å", "on_the_relaxed_bare_face": "each element's outermost atom lies at a depth of 0.0 Å for Pd and 0.3 Å for Si", "note": "The lattice lengths are the unstrained crystal's, and the bare levels the strained film's.", "bare_work_function_eV": 4.75}, "fit": "3 cells of Pd₂Si(10-10) on 2 of HfZrO₄(101), with [1-210] along [10-1], in 70.0 Å² and 201 atoms; the film is strained by +4.2% and −0.8% in the plane and −2.0% along its normal", "values": {"electron_barrier_eV": 1.72, "hole_barrier_eV": 3.65, "work_of_separation_J_per_m2": 1.4, "shortest_distance_across_A": 1.68, "interface_dipole_eV": 0.8}, "standard_errors": {}, "definitions": {"electron_barrier_eV": "The substrate's conduction edge less the Fermi level.", "hole_barrier_eV": "The Fermi level less the substrate's valence edge.", "work_of_separation_J_per_m2": "The energy to part the interface into two relaxed slabs, with the film still strained.", "shortest_distance_across_A": "The shortest distance between an atom of the substrate and one of the film.", "interface_dipole_eV": "How far joining raises the film's levels against the substrate's, from where a common vacuum level puts them."}, "search": ["the learned potential PET-MAD, with D3's dispersion, relaxed 96 placings of 6 pairs of endings, and has a work of separation of 1.57 J/m² for this one", "HfZrO₄ ends, before relaxing and in one cell of its face, in O, HfO at 0.7 Å, HfO at 1.1 Å, O₂ at 1.9 Å (the cut goes through a plane of O₂, and leaves it partly filled, with O)", "Pd₂Si ends, before relaxing and in one cell of its face, in Pd, Si at 0.3 Å, Pd at 0.7 Å, Pd₂Si at 2.2 Å", "HfZrO₄'s indices are on its ordered cell's axes, and its (101) is the (-101) face of its parent baddeleyite"], "other_endings": null, "bonding": "shortest distance across 1.68 Å (Si–O, the film's atom first); contacts within 1.17 times their covalent radii and 0.7 Å of both atoms' shortest: Si–O 2.9 per nm² at 1.68–1.69 Å, Pd–Hf 8.6 per nm² at 2.70–3.09 Å, Si–Hf 1.4 per nm² at 3.30 Å", "structure": {"cell_A": [[0.001, 6.738, 0.0], [-10.387, 0.0, 0.0], [0.0, 0.0, 50.4]], "symbols": "O Zr O O Zr O O Hf O O Hf O O Zr O O Zr O O Hf O O Hf O O Zr O O Zr O O Hf O O Hf O O Zr O O Zr O O Hf O O Hf O O Zr O O Zr O O Hf O O Hf O O Zr O O Zr O O Hf O O Hf O O Zr O O Zr O O Hf O O Hf O O Zr O O Zr O O Hf O O Hf O O Zr O O Zr O O Hf O O Hf O O Zr O O Zr O O Hf O O Hf O Pd Si Pd Pd Pd Si Pd Si Pd Pd Si Pd Pd Pd Si Pd Si Pd Pd Si Pd Pd Pd Si Pd Si Pd Pd Si Pd Pd Pd Si Pd Si Pd Pd Si Pd Pd Pd Si Pd Si Pd Pd Si Pd Pd Pd Si Pd Si Pd Pd Si Pd Pd Pd Si Pd Si Pd Pd Si Pd Pd Pd Si Pd Si Pd Pd Si Pd Pd Pd Si Pd Si Pd", "substrate_atoms": 120, "positions_from_the_learned_potential_A": [[-0.35, 0.86, 7.15], [-0.12, 5.8, 8.09], [-1.18, 3.84, 8.07], [-3.9, 4.19, 8.28], [-5.04, 2.32, 8.47], [-4.18, 0.34, 9.13], [-1.63, 6.02, 9.32], [-2.38, 4.04, 9.77], [-1.28, 2.04, 9.98], [-3.78, 2.52, 10.3], [-2.75, 0.57, 10.52], [-3.41, 5.34, 11.04], [-0.83, 4.21, 11.24], [-0.17, 2.32, 11.9], [-1.21, 0.32, 12.05], [-3.87, 0.79, 12.3], [-4.93, 5.52, 12.4], [-4.28, 3.59, 13.08], [-1.69, 2.49, 13.27], [-2.34, 0.53, 13.88], [-1.3, 5.29, 14.03], [-3.8, 5.77, 14.28], [-2.76, 3.79, 14.43], [-3.41, 1.84, 15.04], [-0.83, 0.73, 15.23], [-0.18, 5.52, 15.88], [-1.23, 3.54, 16.02], [-3.88, 4.02, 16.26], [-4.94, 2.03, 16.4], [-4.29, 0.09, 17.04], [-1.7, 5.72, 17.24], [-2.35, 3.77, 17.85], [-1.32, 1.78, 18.0], [-3.81, 2.27, 18.25], [-2.78, 0.28, 18.4], [-3.43, 5.07, 19.01], [-0.84, 3.96, 19.2], [-0.19, 2.02, 19.85], [-1.25, 0.03, 19.99], [-3.9, 0.51, 20.23], [-4.95, 5.27, 20.37], [-4.3, 3.32, 21.01], [-1.72, 2.21, 21.2], [-2.38, 0.26, 21.81], [-1.33, 5.02, 21.97], [-3.84, 5.5, 22.24], [-2.79, 3.51, 22.34], [-3.47, 1.59, 22.96], [-0.89, 0.42, 23.24], [-0.21, 5.26, 23.81], [-1.22, 3.32, 23.94], [-3.85, 3.75, 24.24], [-4.94, 1.75, 24.41], [-4.18, 6.56, 24.92], [-1.6, 5.38, 25.42], [-2.41, 3.43, 25.72], [-1.4, 1.55, 25.77], [-3.81, 1.98, 26.18], [-2.75, 0.1, 26.31], [-3.69, 4.75, 26.93], [-5.54, 0.86, 7.15], [-5.31, 5.8, 8.09], [-6.37, 3.84, 8.07], [-9.09, 4.19, 8.28], [-10.24, 2.32, 8.47], [-9.37, 0.34, 9.13], [-6.83, 6.02, 9.32], [-7.58, 4.04, 9.77], [-6.47, 2.04, 9.98], [-8.98, 2.52, 10.3], [-7.94, 0.57, 10.52], [-8.6, 5.34, 11.04], [-6.02, 4.21, 11.24], [-5.36, 2.32, 11.9], [-6.4, 0.32, 12.05], [-9.06, 0.79, 12.3], [-10.12, 5.52, 12.4], [-9.47, 3.59, 13.08], [-6.88, 2.49, 13.27], [-7.53, 0.53, 13.88], [-6.5, 5.29, 14.03], [-8.99, 5.77, 14.28], [-7.96, 3.79, 14.43], [-8.61, 1.84, 15.04], [-6.02, 0.73, 15.23], [-5.37, 5.52, 15.88], [-6.43, 3.54, 16.02], [-9.08, 4.02, 16.26], [-10.13, 2.03, 16.4], [-9.48, 0.09, 17.04], [-6.9, 5.72, 17.24], [-7.55, 3.77, 17.85], [-6.51, 1.78, 18.0], [-9.0, 2.27, 18.25], [-7.97, 0.28, 18.4], [-8.62, 5.07, 19.01], [-6.03, 3.96, 19.2], [-5.39, 2.02, 19.85], [-6.44, 0.03, 19.99], [-9.09, 0.51, 20.23], [-10.14, 5.27, 20.37], [-9.5, 3.32, 21.01], [-6.91, 2.21, 21.2], [-7.57, 0.27, 21.82], [-6.52, 5.04, 21.99], [-9.03, 5.5, 22.24], [-7.99, 3.51, 22.34], [-8.65, 1.59, 22.98], [-6.11, 0.44, 23.29], [-5.38, 5.27, 23.83], [-6.41, 3.31, 23.95], [-9.05, 3.77, 24.23], [-10.17, 1.76, 24.38], [-9.41, 6.54, 24.95], [-6.74, 5.41, 25.41], [-7.59, 3.43, 25.69], [-6.54, 1.62, 25.94], [-9.04, 2.0, 26.14], [-7.95, 0.11, 26.26], [-8.57, 4.77, 27.0], [-9.79, 2.6, 43.25], [-1.13, 4.25, 42.98], [-1.13, 6.7, 42.79], [-9.78, 4.95, 41.28], [-1.13, 2.58, 41.14], [-9.79, 0.85, 41.38], [-1.13, 6.67, 39.86], [-1.13, 4.25, 39.45], [-9.79, 2.0, 39.03], [-9.78, 5.45, 38.0], [-1.13, 0.85, 37.64], [-1.13, 3.29, 37.27], [-9.78, 1.54, 35.82], [-1.13, 6.0, 35.82], [-9.78, 4.21, 35.82], [-1.13, 3.29, 34.36], [-1.13, 0.85, 34.0], [-9.78, 5.45, 33.63], [-9.75, 2.0, 32.59], [-1.12, 4.26, 32.21], [-1.11, 6.65, 31.8], [-9.76, 4.99, 30.31], [-1.11, 2.65, 30.52], [-9.83, 0.87, 30.32], [-1.23, 6.59, 28.86], [-1.12, 4.17, 28.65], [-9.96, 2.24, 28.29], [-2.86, 2.6, 43.25], [-4.59, 4.25, 42.98], [-4.59, 6.7, 42.79], [-2.86, 4.95, 41.28], [-4.59, 2.58, 41.14], [-2.86, 0.85, 41.38], [-4.59, 6.67, 39.86], [-4.59, 4.25, 39.45], [-2.86, 2.0, 39.03], [-2.86, 5.45, 38.0], [-4.59, 0.85, 37.64], [-4.59, 3.29, 37.27], [-2.86, 1.54, 35.82], [-4.59, 6.0, 35.82], [-2.86, 4.21, 35.82], [-4.59, 3.29, 34.36], [-4.59, 0.85, 34.0], [-2.86, 5.45, 33.63], [-2.88, 2.0, 32.59], [-4.65, 4.25, 32.17], [-4.69, 6.65, 31.78], [-2.91, 4.92, 30.38], [-4.57, 2.66, 30.41], [-2.85, 0.82, 30.41], [-4.48, 0.07, 28.88], [-4.36, 4.3, 28.39], [-2.75, 2.28, 28.4], [-6.32, 2.6, 43.25], [-8.05, 4.25, 42.98], [-8.05, 6.7, 42.79], [-6.32, 4.95, 41.28], [-8.05, 2.58, 41.14], [-6.32, 0.85, 41.38], [-8.05, 6.67, 39.86], [-8.05, 4.25, 39.45], [-6.32, 2.0, 39.03], [-6.32, 5.45, 38.0], [-8.05, 0.85, 37.64], [-8.05, 3.29, 37.27], [-6.32, 1.54, 35.82], [-8.05, 6.0, 35.82], [-6.32, 4.21, 35.82], [-8.05, 3.29, 34.36], [-8.05, 0.85, 34.0], [-6.32, 5.45, 33.63], [-6.34, 2.13, 32.51], [-8.01, 4.26, 32.16], [-7.96, 6.65, 31.76], [-6.26, 4.97, 29.94], [-8.09, 2.68, 30.37], [-6.28, 0.96, 30.25], [-8.05, 0.12, 28.95], [-8.19, 4.32, 28.56], [-6.28, 2.68, 28.21]], "relaxed_positions_A": [[-0.35, 0.86, 7.15], [-0.12, 5.8, 8.09], [-1.18, 3.84, 8.07], [-3.9, 4.19, 8.28], [-5.04, 2.32, 8.47], [-4.18, 0.34, 9.13], [-1.63, 6.02, 9.32], [-2.38, 4.04, 9.77], [-1.28, 2.04, 9.98], [-3.78, 2.52, 10.3], [-2.75, 0.57, 10.52], [-3.41, 5.34, 11.04], [-0.83, 4.21, 11.24], [-0.17, 2.32, 11.9], [-1.21, 0.32, 12.05], [-3.87, 0.79, 12.3], [-4.93, 5.52, 12.4], [-4.28, 3.59, 13.08], [-1.69, 2.49, 13.27], [-2.34, 0.53, 13.88], [-1.3, 5.29, 14.03], [-3.8, 5.77, 14.28], [-2.76, 3.79, 14.43], [-3.41, 1.84, 15.04], [-0.83, 0.73, 15.23], [-0.18, 5.52, 15.88], [-1.23, 3.54, 16.02], [-3.88, 4.02, 16.26], [-4.94, 2.03, 16.4], [-4.29, 0.09, 17.04], [-1.7, 5.72, 17.24], [-2.35, 3.77, 17.85], [-1.32, 1.78, 18.0], [-3.81, 2.27, 18.25], [-2.78, 0.28, 18.4], [-3.43, 5.07, 19.01], [-0.84, 3.96, 19.2], [-0.19, 2.02, 19.85], [-1.25, 0.03, 19.99], [-3.9, 0.51, 20.23], [-4.95, 5.27, 20.37], [-4.3, 3.32, 21.01], [-1.72, 2.21, 21.2], [-2.37, 0.27, 21.83], [-1.33, 5.02, 21.97], [-3.83, 5.5, 22.22], [-2.79, 3.51, 22.35], [-3.46, 1.58, 22.96], [-0.88, 0.42, 23.22], [-0.21, 5.27, 23.84], [-1.23, 3.33, 23.94], [-3.86, 3.75, 24.22], [-4.95, 1.75, 24.4], [-4.19, 6.55, 24.92], [-1.61, 5.4, 25.4], [-2.42, 3.44, 25.73], [-1.39, 1.55, 25.79], [-3.8, 1.97, 26.13], [-2.77, 0.11, 26.31], [-3.7, 4.74, 26.89], [-5.54, 0.86, 7.15], [-5.31, 5.8, 8.09], [-6.37, 3.84, 8.07], [-9.09, 4.19, 8.28], [-10.24, 2.32, 8.47], [-9.37, 0.34, 9.13], [-6.83, 6.02, 9.32], [-7.58, 4.04, 9.77], [-6.47, 2.04, 9.98], [-8.98, 2.52, 10.3], [-7.94, 0.57, 10.52], [-8.6, 5.34, 11.04], [-6.02, 4.21, 11.24], [-5.36, 2.32, 11.9], [-6.4, 0.32, 12.05], [-9.06, 0.79, 12.3], [-10.12, 5.52, 12.4], [-9.47, 3.59, 13.08], [-6.88, 2.49, 13.27], [-7.53, 0.53, 13.88], [-6.5, 5.29, 14.03], [-8.99, 5.77, 14.28], [-7.96, 3.79, 14.43], [-8.61, 1.84, 15.04], [-6.02, 0.73, 15.23], [-5.37, 5.52, 15.88], [-6.43, 3.54, 16.02], [-9.08, 4.02, 16.26], [-10.13, 2.03, 16.4], [-9.48, 0.09, 17.04], [-6.9, 5.72, 17.24], [-7.55, 3.77, 17.85], [-6.51, 1.78, 18.0], [-9.0, 2.27, 18.25], [-7.97, 0.28, 18.4], [-8.62, 5.07, 19.01], [-6.03, 3.96, 19.2], [-5.39, 2.02, 19.85], [-6.44, 0.03, 19.99], [-9.09, 0.51, 20.23], [-10.14, 5.27, 20.37], [-9.5, 3.32, 21.01], [-6.91, 2.21, 21.2], [-7.57, 0.27, 21.84], [-6.52, 5.03, 21.98], [-9.03, 5.5, 22.22], [-7.99, 3.51, 22.35], [-8.65, 1.58, 22.98], [-6.1, 0.44, 23.26], [-5.38, 5.27, 23.83], [-6.42, 3.31, 23.94], [-9.06, 3.77, 24.23], [-10.18, 1.76, 24.4], [-9.42, 6.53, 24.96], [-6.76, 5.42, 25.37], [-7.59, 3.44, 25.71], [-6.53, 1.61, 25.92], [-9.01, 2.0, 26.12], [-7.94, 0.13, 26.27], [-8.55, 4.78, 27.01], [-9.77, 2.57, 43.29], [-1.11, 4.21, 43.02], [-1.12, 6.66, 42.82], [-9.77, 4.92, 41.32], [-1.11, 2.55, 41.18], [-9.77, 0.81, 41.41], [-1.11, 6.63, 39.89], [-1.11, 4.22, 39.48], [-9.77, 1.96, 39.07], [-9.77, 5.41, 38.04], [-1.11, 0.81, 37.67], [-1.11, 3.25, 37.31], [-9.77, 1.5, 35.85], [-1.11, 5.96, 35.85], [-9.77, 4.17, 35.85], [-1.11, 3.25, 34.4], [-1.11, 0.81, 34.04], [-9.77, 5.41, 33.67], [-9.73, 1.92, 32.63], [-1.12, 4.24, 32.24], [-1.09, 6.61, 31.8], [-9.74, 4.93, 30.28], [-1.1, 2.62, 30.57], [-9.81, 0.85, 30.33], [-1.24, 6.62, 28.89], [-1.13, 4.17, 28.68], [-9.87, 2.35, 28.37], [-2.85, 2.57, 43.29], [-4.57, 4.21, 43.02], [-4.58, 6.66, 42.82], [-2.84, 4.92, 41.32], [-4.58, 2.55, 41.18], [-2.85, 0.81, 41.41], [-4.58, 6.63, 39.89], [-4.57, 4.22, 39.48], [-2.85, 1.96, 39.07], [-2.84, 5.41, 38.04], [-4.58, 0.81, 37.67], [-4.58, 3.25, 37.31], [-2.85, 1.5, 35.85], [-4.58, 5.96, 35.85], [-2.84, 4.17, 35.85], [-4.58, 3.25, 34.4], [-4.58, 0.81, 34.04], [-2.84, 5.41, 33.67], [-2.86, 1.91, 32.65], [-4.64, 4.22, 32.21], [-4.67, 6.6, 31.8], [-2.9, 4.89, 30.37], [-4.57, 2.62, 30.46], [-2.84, 0.82, 30.44], [-4.42, 0.07, 28.89], [-4.35, 4.32, 28.38], [-2.77, 2.35, 28.45], [-6.31, 2.57, 43.29], [-8.04, 4.21, 43.02], [-8.04, 6.66, 42.82], [-6.31, 4.92, 41.32], [-8.04, 2.55, 41.18], [-6.31, 0.81, 41.41], [-8.04, 6.63, 39.89], [-8.04, 4.22, 39.48], [-6.31, 1.96, 39.07], [-6.31, 5.41, 38.04], [-8.04, 0.81, 37.67], [-8.04, 3.25, 37.31], [-6.31, 1.5, 35.85], [-8.04, 5.96, 35.85], [-6.31, 4.17, 35.85], [-8.04, 3.25, 34.4], [-8.04, 0.81, 34.04], [-6.31, 5.41, 33.67], [-6.32, 2.02, 32.57], [-8.02, 4.22, 32.21], [-7.95, 6.59, 31.78], [-6.22, 4.95, 29.9], [-8.03, 2.64, 30.43], [-6.25, 0.91, 30.24], [-8.04, 0.09, 28.97], [-8.14, 4.3, 28.57], [-6.25, 2.71, 28.24]], "largest_force_eV_per_A": 0.038}, "notes_on_the_results": {"warnings": ["HfZrO₄'s bare levels, and so the dipole, are those of its partly filled plane, and may be far from a real surface's. So may the line-up, where the crystals hardly bond.", "The pairs of endings don't all have the same shares of the elements at their interfaces. Between those that differ, the true order depends on the elements' chemical potentials, which the ranking leaves out.", "The comparison with measurements ranked the pairs of endings by their works of separation less the learned potential's costs of cutting their faces, and wasn't repeated with this ranking."], "why_null": "Values of other_endings that aren't known to be sound are left out."}, "run_times": ["structure search with the learned potential PET-MAD and D3 (201 atoms): 694 s on 16 vCPUs (AMD EPYC).", "r²SCAN+rVV10 potentials and edges of a bulk crystal in our DFT code (12 atoms): 6 s on 16 vCPUs (AMD EPYC).", "HSE06 band edges of a bulk crystal in our DFT code (12 atoms): 9 s on 16 vCPUs (AMD EPYC).", "r²SCAN+rVV10 relaxation of a slab in our DFT code, 7 runs (81 to 201 atoms): 141 to 1,873 s each on 16 vCPUs (AMD EPYC, Intel Xeon).", "r²SCAN+rVV10 single point of a slab in our DFT code, 3 runs (201 atoms): 954 to 1,251 s each on 60 vCPUs (Intel Xeon).", "r²SCAN+rVV10 single point of a slab in our DFT code, 4 runs (81 to 120 atoms): 124 to 487 s each on 16 vCPUs (AMD EPYC, Intel Xeon).", "r²SCAN+rVV10 single points of two or three slabs that differ in their far faces, for the ranking, in our DFT code (27 to 36 atoms): 230 s on 16 vCPUs (Intel Xeon).", "HSE06 band edges of HfZrO₄, at listed points and over the zone, in our DFT code (12 atoms): 13 s on 16 vCPUs (AMD EPYC)."]}